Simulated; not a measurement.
{"series": "Pairs of Cu on a site of Ga with a defect on a site of As in zinc-blende GaAs, at the charge -2", "what_changes": "the partner", "about": "These values are gathered from the members' own records, and the series may have further members that aren't given here. A pair of members is compared in the methods that have both. The methods disagree on it if two put it in opposite orders, each by more than any stated margin, and it's otherwise too close to tell if one is within that margin. Signs are counted likewise. A percentage is null where the mean size is within the margin. Agreement between methods doesn't show that they're right.", "quantities": [{"quantity": "the relaxation volume with the Fermi level tied to the valence band's edge, in Å³", "methods_and_checks": ["Plane-wave PAW DFT, from supercells' stresses, with each method on its own lattice. Against measurements, and as a share of their mean size, HSE06 missed the volumes of 12 dopants in Si, Ge, GaAs and diamond by 20% on average, the pressure shifts of 16 levels in Si, Ge, GaAs and InP by 19%, and the traceless dipoles of 6 defects in Si and diamond by 26%, with every clear sign right. Most of those levels' shifts are largely the band's own. No other host was checked, and so no oxide or nitride."], "members": [{"member": "Ga on a site of As", "HSE06": 2.1, "DD-r²SCAN": 0.3, "r²SCAN": -0.7, "HSEsol": 0.2}, {"member": "N on a site of As", "HSE06": -32.8, "DD-r²SCAN": -32.8, "r²SCAN": -33.4}, {"member": "Si on a site of As", "note": "In the search this pair lay above its separated parts at every Fermi level, so it isn't bound, and would last only while they can't move.", "HSE06": -4.4, "DD-r²SCAN": -4.9, "r²SCAN": -5.6}], "agreement": {"margin": 0.7, "all methods": {"on_each_member's_sign": {"agree": 2, "disagree": 0, "too_close_to_tell": 1}, "on_each_pair's_order": {"agree": 3, "disagree": 0}}, "DD-r²SCAN against HSE06": {"on_each_member's_sign": {"agree": 2, "disagree": 0, "too_close_to_tell": 1}, "on_each_pair's_order": {"agree": 3, "disagree": 0}, "mean_difference": -0.767, "mean_absolute_difference_as_percent_of_the_mean_size": 5.9, "mean_absolute_difference_in_changes_between_members_as_percent_of_their_mean_size": 5.2}, "r²SCAN against HSE06": {"on_each_member's_sign": {"agree": 2, "disagree": 0, "too_close_to_tell": 1}, "on_each_pair's_order": {"agree": 3, "disagree": 0}, "mean_difference": -1.53, "mean_absolute_difference_as_percent_of_the_mean_size": 11.7, "mean_absolute_difference_in_changes_between_members_as_percent_of_their_mean_size": 6.3}}}]}